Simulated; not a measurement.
{"series": "The size of vanadium on a site of B in crystals with a gap, at the charge -1", "what_changes": "the host", "about": "These values are gathered from the members' own records, and the series may have further members that aren't given here. A pair of members is compared in the methods that have both. The methods disagree on it if two put it in opposite orders, each by more than any stated margin, and it's otherwise too close to tell if one is within that margin. Signs are counted likewise. A percentage is null where the mean size is within the margin. Agreement between methods doesn't show that they're right.", "quantities": [{"quantity": "the relaxation volume with the Fermi level tied to the valence band's edge, in Å³", "methods_and_checks": ["Plane-wave PAW DFT, from supercells' stresses, with each method on its own lattice. Against measurements, and as a share of their mean size, HSE06 missed the volumes of 12 dopants in Si, Ge, GaAs and diamond by 20% on average, the pressure shifts of 16 levels in Si, Ge, GaAs and InP by 19%, and the traceless dipoles of 6 defects in Si and diamond by 26%, with every clear sign right. Most of those levels' shifts are largely the band's own. No other host was checked, and so no oxide or nitride."], "members": [{"member": "zinc-blende BAs", "HSE06": 12.0, "DD-r²SCAN": 12.3, "r²SCAN": 11.7}, {"member": "zinc-blende BN", "HSE06": 12.2, "DD-r²SCAN": 12.4, "r²SCAN": 12.3}], "agreement": {"margin": 0.7, "all methods": {"on_each_member's_sign": {"agree": 2, "disagree": 0}, "on_each_pair's_order": {"agree": 0, "disagree": 0, "too_close_to_tell": 1}}, "DD-r²SCAN against HSE06": {"on_each_member's_sign": {"agree": 2, "disagree": 0}, "on_each_pair's_order": {"agree": 0, "disagree": 0, "too_close_to_tell": 1}, "mean_difference": 0.25, "mean_absolute_difference_as_percent_of_the_mean_size": 2.1, "mean_absolute_difference_in_changes_between_members_as_percent_of_their_mean_size": null}, "r²SCAN against HSE06": {"on_each_member's_sign": {"agree": 2, "disagree": 0}, "on_each_pair's_order": {"agree": 0, "disagree": 0, "too_close_to_tell": 1}, "mean_difference": -0.1, "mean_absolute_difference_as_percent_of_the_mean_size": 1.7, "mean_absolute_difference_in_changes_between_members_as_percent_of_their_mean_size": null}}}]}